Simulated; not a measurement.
{"material": "Im-3m W(110) on I-42d AgGaS₂(110)", "family": "metals on semiconductors and insulators", "design": {"substrate": "AgGaS2", "film": "W", "fit": 1}, "method": "One abrupt interface between two stoichiometric slabs in vacuum, at 0 K, with the film strained to the substrate. Indices are on the axes of each space group's standard setting. Each crystal was relaxed beforehand in r²SCAN+rVV10 in VASP. The learned potential PET-MAD ranked its faces and endings, and with D3 chose the arrangement, and but for magnetic metals and some other magnets set the film's thinning and inner displacements and each slab's far face, which DFT holds as they are. r²SCAN+rVV10 in our DFT code (PAW, 480 eV, dipole correction) relaxed up to 6 Å on each side of the interface, and the same atoms of each slab alone, for up to three pairs of endings. The values are those of the pair with the highest work of separation less the cost of its two cuts, which is the potential's less what the bare slabs gain in DFT. Band edges are those of the unstrained bulk crystals in HSE06, plus any spin–orbit shift from r²SCAN in VASP, lined up by the atoms' potentials in each slab's middle, and followed to the interface along any field there.", "check_against_measurements": {"summary": "The barriers were compared with published measurements on 249 pairs, whatever face was measured and with a pair's two barriers related by its measured gap, and were 0.45 eV off for electrons and 0.53 for holes (root mean square), with the largest misses on wide gaps. Their differences between two substrates under one metal beat predicting none, though for electrons only narrowly without the gaps of over 5 eV, but those between two metals on one substrate didn't: they were 0.44 eV off against 0.38, though 70% of those measured at 0.2 eV or more had the right sign. The works were compared with those of 62 pairs, mostly from liquid drops on ceramics or glass and then raised by 28% (the median by which the solid metals' calculated surface energies exceed their liquids' measured surface tensions), and were 0.76 J/m² too high on average, most of all on nitrides, SiC and diamond, and their differences were worse than predicting none (1.04 against 0.54 J/m²). The dipole is unchecked. Where two metals' barriers were calculated to differ by 0.65 eV or more, the measured difference was typically a third of that, so a ranking of metals is the calculation's, and may not hold in real contacts. The 25 electron barriers that were calculated at 0.6 eV or less, with 1.5 eV or more for holes, were 0.5 eV too low on average. About a fifth of the library was added after this comparison: most of its magnets, ordered alloys and semimetals, every crystal of over 24 atoms, and those with Pr, Nd or a noble gas. Eleven electron barriers with those metals, seven of them Cr's, were then 0.77 eV off, or 0.43 without Cr on BN, which was 2.2 eV too low. Three more were stopped unfinished.", "properties": {"electron barrier": {"bar": "missed, with an error in a change of substrate of 0.63 eV, against a bar of 0.40 and 1.31 for predicting no change", "least_change_taken_as_resolved": "0.65 eV"}, "hole barrier": {"bar": "missed, with an error in a change of substrate of 0.80 eV, against a bar of 0.40 and 1.71 for predicting no change", "least_change_taken_as_resolved": "0.8 eV"}}, "failed": {"a barrier's change between two metals on one substrate": "an error of 0.44 eV, against a bar of 0.40 and 0.38 for predicting no change", "work of separation": "an error in a change of 1.04 J/m², against a bar of 0.45 and 0.54 for predicting no change"}}, "warnings": ["Nothing tests how far the two crystals would react in time, or whether this interface could be grown. Other faces, endings or oxygen contents can give very different values."], "caution": "Some of these results are doubtful; see the notes after them.", "substrate": {"formula": "AgGaS2", "space_group": "I-42d", "lattice_lengths_A": [5.735, 5.735, 10.313], "face": "(110)", "cells_in_the_ending": 1, "outer_planes_before_relaxing": "AgGaS, S at 0.3 Å, AgGaS at 2.1 Å, S at 2.3 Å", "on_the_relaxed_bare_face": "each element's outermost atom lies at a depth of 0.0 Å for S, 1.0 Å for Ag and 1.0 Å for Ga", "hse06_gap_eV": 2.27, "r2scan_rvv10_gap_without_spin_orbit_coupling_eV": 1.56, "spin_orbit_coupling_included": true, "bare_ionisation_energy_eV": 6.52, "bare_electron_affinity_eV": 4.25}, "film": {"formula": "W", "space_group": "Im-3m", "lattice_lengths_A": [3.159, 3.159, 3.159], "face": "(110)", "cells_in_the_ending": 1, "outer_planes_before_relaxing": "W, W at 2.2 Å", "note": "The lattice lengths are the unstrained crystal's, and the bare levels the strained film's.", "bare_work_function_eV": 5.07}, "fit": "6 cells of W(110) on 1 of AgGaS₂(110), with [001] along [1-11], in 41.8 Å² and 80 atoms; the film is strained by +3.9% and −4.9% in the plane and +0.9% along its normal", "values": {"electron_barrier_eV": 0.19, "hole_barrier_eV": 2.08, "work_of_separation_J_per_m2": 2.76, "shortest_distance_across_A": 2.41, "interface_dipole_eV": 0.63}, "standard_errors": {"electron_barrier_eV": 0.2, "hole_barrier_eV": 0.2, "interface_dipole_eV": 0.2}, "definitions": {"electron_barrier_eV": "The substrate's conduction edge less the Fermi level.", "hole_barrier_eV": "The Fermi level less the substrate's valence edge.", "work_of_separation_J_per_m2": "The energy to part the interface into two relaxed slabs, with the film still strained.", "shortest_distance_across_A": "The shortest distance between an atom of the substrate and one of the film.", "interface_dipole_eV": "How far joining raises the film's levels against the substrate's, from where a common vacuum level puts them.", "standard_errors": "Rough allowances for tied endings, a field in a slab, charge in r²SCAN's bands or a semimetal's gap on the k-mesh. They aren't statistical, and leave out the method's own error."}, "search": ["the learned potential PET-MAD, with D3's dispersion, relaxed 32 placings, and has a work of separation of 2.83 J/m² for this one", "AgGaS₂ ends, before relaxing and in one cell of its face, in AgGaS, S at 0.3 Å, AgGaS at 2.1 Å, S at 2.3 Å"], "other_endings": [], "bonding": "shortest distance across 2.41 Å (W–S, the film's atom first); contacts within 1.17 times their covalent radii and 0.7 Å of both atoms' shortest: W–S 14.3 per nm² at 2.41–2.52 Å, W–Ga 9.6 per nm² at 2.55–2.93 Å, W–Ag 9.6 per nm² at 2.78–3.06 Å", "structure": {"cell_A": [[6.56, 0.0, 0.0], [-1.547, 6.375, 0.0], [0.0, 0.0, 48.0]], "symbols": "S Ag Ga S S Ag Ga S S Ag Ga S S Ag Ga S S Ag Ga S S Ag Ga S S Ag Ga S S Ag Ga S S Ag Ga S S Ag Ga S S Ag Ga S W W W W W W W W W W W W W W W W W W W W W W W W W W W W W W W W W W W W", "substrate_atoms": 44, "positions_from_the_learned_potential_A": [[2.85, 5.71, 6.97], [2.27, 3.53, 7.94], [6.1, 0.16, 8.0], [0.04, 2.32, 7.62], [-0.56, 5.52, 9.39], [1.96, 6.26, 9.27], [5.77, 3.25, 9.51], [3.64, 2.44, 9.73], [0.32, 2.53, 11.4], [6.54, 0.02, 11.57], [2.5, 3.18, 11.56], [2.63, 5.46, 11.67], [3.42, 2.27, 13.42], [-0.77, 3.19, 13.58], [3.28, -0.0, 13.58], [-0.44, 5.7, 13.73], [2.84, 5.7, 15.45], [2.51, 3.19, 15.61], [0.0, 0.0, 15.61], [0.14, 2.27, 15.76], [-0.63, 5.46, 17.48], [3.28, 0.0, 17.63], [-0.77, 3.19, 17.63], [3.61, 2.51, 17.79], [0.33, 2.51, 19.51], [0.0, 0.0, 19.66], [2.51, 3.19, 19.66], [2.65, 5.46, 19.81], [3.42, 2.27, 21.54], [-0.77, 3.19, 21.69], [3.28, -0.0, 21.69], [-0.44, 5.7, 21.84], [2.82, 5.67, 23.57], [2.23, 3.22, 23.49], [4.98, 6.36, 23.69], [0.02, 2.24, 24.0], [-0.62, 5.38, 25.51], [1.84, 6.26, 25.81], [5.48, 3.16, 25.77], [3.35, 2.48, 25.73], [-0.56, 2.86, 28.08], [1.07, 0.17, 27.64], [2.8, 2.43, 27.92], [2.94, 5.8, 28.09], [4.39, 0.09, 41.03], [2.75, 0.1, 38.86], [4.4, 0.09, 36.62], [2.76, 0.09, 34.36], [4.39, 0.09, 32.12], [2.83, 0.11, 29.83], [4.46, 4.34, 41.03], [2.82, 4.35, 38.86], [4.46, 4.34, 36.62], [2.82, 4.34, 34.37], [4.47, 4.34, 32.13], [2.81, 4.27, 29.91], [-0.49, 2.22, 41.03], [4.43, 2.22, 38.86], [-0.49, 2.22, 36.62], [4.43, 2.22, 34.37], [-0.48, 2.22, 32.13], [4.49, 2.25, 29.91], [1.11, 0.09, 41.03], [6.03, 0.1, 38.86], [1.12, 0.09, 36.62], [6.04, 0.09, 34.37], [1.13, 0.11, 32.13], [5.99, 0.05, 29.92], [1.18, 4.34, 41.03], [-0.46, 4.35, 38.86], [1.18, 4.34, 36.62], [-0.46, 4.34, 34.37], [1.18, 4.34, 32.11], [-0.44, 4.42, 29.92], [2.79, 2.22, 41.03], [1.15, 2.22, 38.86], [2.79, 2.22, 36.62], [1.15, 2.22, 34.37], [2.78, 2.21, 32.12], [1.1, 2.19, 29.8]], "relaxed_positions_A": [[2.85, 5.71, 6.97], [2.27, 3.53, 7.94], [6.1, 0.16, 8.0], [0.04, 2.32, 7.62], [-0.56, 5.52, 9.39], [1.96, 6.26, 9.27], [5.77, 3.25, 9.51], [3.64, 2.44, 9.73], [0.32, 2.53, 11.4], [6.54, 0.02, 11.57], [2.5, 3.18, 11.56], [2.63, 5.46, 11.67], [3.42, 2.27, 13.42], [-0.77, 3.19, 13.58], [3.28, 0.0, 13.58], [-0.44, 5.7, 13.73], [2.84, 5.7, 15.45], [2.51, 3.19, 15.61], [0.0, 0.0, 15.61], [0.14, 2.27, 15.76], [-0.63, 5.46, 17.48], [3.28, 0.0, 17.63], [-0.77, 3.19, 17.63], [3.61, 2.51, 17.79], [0.33, 2.51, 19.51], [0.0, 0.0, 19.66], [2.51, 3.19, 19.66], [2.65, 5.46, 19.81], [3.42, 2.27, 21.54], [-0.77, 3.19, 21.69], [3.28, 0.0, 21.69], [-0.44, 5.7, 21.84], [2.83, 5.66, 23.54], [2.25, 3.2, 23.54], [4.99, 6.36, 23.71], [-0.0, 2.24, 23.97], [-0.61, 5.38, 25.52], [1.85, 6.25, 25.81], [5.49, 3.16, 25.79], [3.34, 2.5, 25.77], [-0.57, 2.83, 28.09], [1.07, 0.14, 27.7], [2.8, 2.35, 27.96], [2.93, 5.81, 28.07], [4.39, 0.1, 41.06], [2.75, 0.1, 38.89], [4.4, 0.1, 36.65], [2.76, 0.1, 34.39], [4.39, 0.1, 32.15], [2.84, 0.11, 29.85], [4.46, 4.35, 41.06], [2.82, 4.35, 38.89], [4.46, 4.35, 36.65], [2.82, 4.35, 34.39], [4.46, 4.35, 32.15], [2.79, 4.29, 29.93], [-0.5, 2.23, 41.06], [4.42, 2.23, 38.89], [-0.49, 2.23, 36.65], [4.43, 2.23, 34.39], [-0.48, 2.22, 32.15], [4.5, 2.27, 29.93], [1.11, 0.1, 41.06], [6.03, 0.1, 38.89], [1.12, 0.1, 36.65], [6.04, 0.1, 34.39], [1.12, 0.12, 32.16], [5.96, 0.03, 29.94], [1.18, 4.35, 41.06], [-0.46, 4.35, 38.89], [1.18, 4.35, 36.65], [-0.46, 4.35, 34.39], [1.17, 4.35, 32.12], [-0.45, 4.43, 29.94], [2.78, 2.23, 41.06], [1.14, 2.23, 38.89], [2.79, 2.23, 36.65], [1.15, 2.23, 34.39], [2.78, 2.21, 32.15], [1.08, 2.2, 29.84]], "largest_force_eV_per_A": 0.021}, "notes_on_the_results": {"known_limit": "Against measurements of liquid metals on crystals with a gap, this method's works of separation did worse than predicting no change. They are those of ideal, clean faces, and can be many times the measured ones, above all on diamond, SiC and nitrides. Our DFT code often warns that a k-mesh, which is shifted off Γ, lacks the crystal's symmetry. For 107 bulk crystals with that warning, the HSE06 gaps were within 0.1 eV of VASP's. Its effect on the slabs is untested. ", "warnings": ["The Fermi level has reached r²SCAN's own conduction band, whose carriers hold it back, so the barriers are less sure. The edges are read just behind the relaxed atoms.", "The crystals have begun to react or mix, and the values include that. These atoms have lost at least half of their shortest bonds to their own crystal, and are bonded to the other: 2 S of AgGaS₂ (from Ag to W) and 1 Ga of AgGaS₂ (from S to W)."]}, "run_times": ["structure search with the learned potential PET-MAD and D3 (80 atoms): 155 s on 16 vCPUs (AMD EPYC).", "r²SCAN+rVV10 potentials and edges of a bulk crystal in our DFT code (8 atoms): 6 s on 16 vCPUs (AMD EPYC).", "HSE06 band edges of a bulk crystal in our DFT code (8 atoms): 11 s on 16 vCPUs (AMD EPYC).", "r²SCAN+rVV10 relaxation of a slab in our DFT code, 3 runs (36 to 80 atoms): 36 to 521 s each on 16 vCPUs (AMD EPYC).", "r²SCAN+rVV10 single point of a slab in our DFT code, 3 runs (36 to 80 atoms): 43 to 315 s each on 16 vCPUs (AMD EPYC)."]}